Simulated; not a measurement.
{"formula": "La2Pd6Ga", "space_group": "R-3m", "property": "Bader charges", "method": {"name": "r²SCAN, with Bader's analysis of the density", "program": "our DFT code", "known_error": "In our tests on over 100 crystals, our DFT code's and VASP's mean charges of an element differed by 0.01 e in the median, and by about 0.3 e at most, in perchlorates, where our DFT code's match a calculation with all the electrons."}, "notes": ["A Bader charge is not an oxidation state: in a salt it's usually smaller, and in an alloy it also counts how the atoms share the space.", "Our own script averages the atoms' charges, and gives any maximum of the density on a bond between two like atoms of a non-metal or metalloid to those atoms.", "Electrons between the atoms, as in an electride, count as an atom's unless the density has a maximum there."], "caution": "The crystal's structure or ground state is in some doubt; see the notes after the results.", "values": {"mean_charges_e": {"La": 1.59, "Pd": -0.59, "Ga": 0.38}, "mean_basin_volumes_Å3": {"La": 20.3, "Pd": 19.6, "Ga": 13.5}}, "structure": {"cell": {"a": 5.818, "c": 17.574}, "sites": [["La", "6c", 0, 0, 0.2647], ["Pd", "18h", 0.1618, 0.8382, 0.5644], ["Ga", "3a", 0, 0, 0]], "relaxed_in": "r²SCAN", "starting_structure": "a guess, made by putting other elements into another crystal's structure, and relaxing or resizing it with learned potentials"}, "ground_state": {"method": "r²SCAN", "program": "our DFT code", "energy_above_hull_meV_per_atom": 0, "magnetic_order": "none"}, "notes_on_the_results": {"notes": ["The remaining notes are on the crystal's structure and ground state.", "Learned potentials relaxed some other structures of this formula and put them higher, and DFT didn't calculate them, so one may still be lower."]}, "run_times": {"this_property": ["Our DFT code, r²SCAN single point with Bader charges (9 atoms, 675 k-points): 26 s on 4 vCPUs (AMD EPYC)."]}}